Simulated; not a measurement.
{"property": "energy of slip along a plane", "host": "CdS", "host_structure": "wurtzite", "slip": "slip by 1/3[-1 2 -1 0] on (1 0 -1 0)", "series": ["The slip by 1/3[-1 2 -1 0] on (1 0 -1 0) in wurtzite crystals", "Slip in wurtzite CdS"], "definition": "It's the generalised stacking-fault energy: the excess over the perfect crystal, for each unit of area, as the crystal above a plane slips on that below. Its highest value is the unstable fault energy, and isn't a dislocation's Peierls barrier. On the straight path the atoms and the cell relax only along the normal. Its second half mirrors its first. On the free path they also relax sideways, at right angles to the vector. No atom relaxes along the vector, and the plane keeps its smallest cell, so a lower route may exist. Where the plane has unlike gaps between its layers of atoms, the curve is for one of them, which the structure shows.", "method": "r²SCAN, with plane waves and PAW, in a leaning periodic cell of 24 atoms with no vacuum, and one slip plane in its 22 Å. The learned potential PET-MAD mapped 165 shifts, up to 1.5 Å to either side of the straight path. Its lowest route gave the free path's starts. The plane waves faded out smoothly about a cutoff of 390 eV, with Gaussian smearing of 0.05 eV, and energies are taken to zero width. It was relaxed on 7×4×1 (generalised) k-points, and its energy is on 11×7×1 (generalised). The DFT code's search for lower electronic states ran on each final structure, and included magnetic ones. HSE06, PBEsol and LDA repeated the highest points as single points on r²SCAN's structures, at 300, 300 and 300 eV. The structures were scaled by 0.991 for PBEsol and 0.979 for LDA, which brings the pure host to that functional's own volume. HSE06 took the coarser mesh, and its energies add r²SCAN's change from that to the finer one. There is no spin–orbit coupling, and no vibration or temperature. Neighbours are listed out to 3.10 Å, or to 1.22 times the nearest one's distance if that is more.", "known_errors": "The energy of slip hasn't been checked against measurements. Cells half as long again moved six curves' tops by 0.3% on average. A search on a wider grid, with about four times the points, found no lower unbroken path for any of 20 curves drawn at random.", "geometry_r2SCAN": {"vector_in_the_printed_cells_ang": [-4.164, 0.0, 0.0], "its_length_ang": 4.164, "gap_between_the_atomic_planes_ang": 2.404}, "straight_path": {"highest_energy_mJ_per_m2": {"r2SCAN": 566, "HSE06": 612, "PBEsol": 561, "LDA": 585}, "agreement": "The methods agree on the sign. They span 51, or 9% of their mean size.", "its_share_of_the_vector": 0.5, "steepest_slope_r2SCAN_GPa": 4.59, "curve_r2SCAN": {"share_of_the_vector": [0.062, 0.125, 0.188, 0.25, 0.312, 0.375, 0.438, 0.5], "energy_mJ_per_m2": [12.9, 51.9, 118, 210, 322, 439, 530, 566], "restoring_stress_GPa": [0.99, 2.01, 3.04, 3.99, 4.56, 4.21, 2.53, 0.0], "expansion_along_the_normal_ang": [0.0, -0.01, -0.02, -0.03, -0.03, -0.01, 0.01, 0.02], "gap_on_the_mesh_eV": [2.08, 2.05, 2.0, 1.92, 1.84, 1.75, 1.69, 1.61], "shortest_distance_across_the_plane_ang": ["Cd–S 2.55", "Cd–S 2.56", "Cd–S 2.59", "S–Cd 2.64", "Cd–S 2.72", "Cd–S 2.83", "S–Cd 3.00", "S–Cd 3.17"]}, "at_the_highest_point_r2SCAN": {"on_the_coarser_mesh_mJ_per_m2": 565, "nearest_inequivalent_atoms": [{"element": "Cd", "height_ang": -1.3, "neighbours_ang": "1 S at 2.556, 2 S at 2.568", "bader_charge_e": 0.98}, {"element": "S", "height_ang": -1.12, "neighbours_ang": "1 Cd at 2.556, 2 Cd at 2.603", "bader_charge_e": -0.98}, {"element": "S", "height_ang": 0.95, "neighbours_ang": "1 Cd at 2.556, 2 Cd at 2.603", "bader_charge_e": -0.98}, {"element": "Cd", "height_ang": 1.12, "neighbours_ang": "1 S at 2.556, 2 S at 2.568", "bader_charge_e": 0.98}, {"element": "Cd", "height_ang": 2.27, "neighbours_ang": "2 S at 2.554, 2 S at 2.603", "bader_charge_e": 0.93}, {"element": "S", "height_ang": 2.37, "neighbours_ang": "1 Cd at 2.538, 1 Cd at 2.552, 2 Cd at 2.568", "bader_charge_e": -0.92}], "cell_ang": [[4.164, 0.0, 0.0], [0.0, 6.765, 0.0], [-2.082, 0.0, 21.661]], "atoms_ang": ["Cd 0.000 0.000 1.218", "S 0.000 4.215 1.164", "Cd 2.082 3.383 2.362", "S 2.082 0.832 2.422", "Cd 2.082 0.000 4.835", "S 2.082 4.215 4.765", "Cd 0.000 3.383 5.957", "S 0.000 0.832 6.045", "Cd 0.000 0.000 8.461", "S 0.000 4.215 8.355", "Cd 2.082 3.383 9.607", "S 2.082 0.832 9.784", "Cd 0.000 0.000 12.030", "S 0.000 4.215 11.852", "Cd 2.082 3.383 13.176", "S 2.082 0.832 13.281", "Cd 2.082 0.000 15.679", "S 2.082 4.215 15.591", "Cd 0.000 3.383 16.802", "S 0.000 0.832 16.872", "Cd 0.000 0.000 19.275", "S 0.000 4.215 19.214", "Cd 2.082 3.383 20.418", "S 2.082 0.832 20.473"]}}, "free_path": {"highest_energy_mJ_per_m2": {"r2SCAN": 552, "HSE06": 588, "PBEsol": 548, "LDA": 577}, "agreement": "The methods agree on the sign. They span 40, or 7% of their mean size.", "its_share_of_the_vector": 0.5, "curve_r2SCAN": {"share_of_the_vector": [0.062, 0.125, 0.188, 0.25, 0.312, 0.375, 0.438, 0.5, 0.562, 0.625, 0.688, 0.75, 0.812, 0.875, 0.938], "energy_mJ_per_m2": [12.9, 51.8, 117, 209, 320, 435, 520, 552, 520, 435, 320, 209, 117, 51.8, 12.9], "restoring_stress_GPa": [0.99, 2.01, 3.03, 3.96, 4.5, 4.07, 2.24, 0.0, -2.24, -4.07, -4.5, -3.96, -3.03, -2.01, -0.99], "expansion_along_the_normal_ang": [0.0, -0.01, -0.02, -0.02, -0.02, 0.0, 0.04, 0.06, 0.04, 0.0, -0.02, -0.02, -0.02, -0.01, 0.0], "move_to_the_side_ang": [0.0, 0.0, 0.0, 0.0, 0.0, 0.0, 0.0, 0.0, 0.0, 0.0, 0.0, 0.0, 0.0, 0.0, 0.0], "gap_on_the_mesh_eV": [2.08, 2.05, 2.0, 1.93, 1.84, 1.76, 1.72, 1.67, 1.72, 1.76, 1.84, 1.93, 2.0, 2.05, 2.08], "shortest_distance_across_the_plane_ang": ["S–Cd 2.55", "Cd–S 2.56", "Cd–S 2.59", "Cd–S 2.64", "Cd–S 2.71", "Cd–S 2.85", "Cd–S 3.07", "S–Cd 3.26", "Cd–S 3.07", "Cd–S 2.85", "Cd–S 2.71", "Cd–S 2.64", "Cd–S 2.59", "Cd–S 2.56", "S–Cd 2.55"]}, "at_the_highest_point_r2SCAN": {"on_the_coarser_mesh_mJ_per_m2": 551, "nearest_inequivalent_atoms": [{"element": "Cd", "height_ang": -1.45, "neighbours_ang": "1 S at 2.522, 2 S at 2.565", "bader_charge_e": 0.96}, {"element": "S", "height_ang": -1.18, "neighbours_ang": "1 Cd at 2.522, 2 Cd at 2.580", "bader_charge_e": -0.97}, {"element": "S", "height_ang": 0.9, "neighbours_ang": "1 Cd at 2.522, 2 Cd at 2.580", "bader_charge_e": -0.97}, {"element": "Cd", "height_ang": 1.18, "neighbours_ang": "1 S at 2.522, 2 S at 2.565", "bader_charge_e": 0.96}, {"element": "Cd", "height_ang": 2.24, "neighbours_ang": "1 S at 2.550, 3 S at 2.580", "bader_charge_e": 0.93}, {"element": "S", "height_ang": 2.34, "neighbours_ang": "1 Cd at 2.537, 2 Cd at 2.565, 1 Cd at 2.580", "bader_charge_e": -0.92}], "cell_ang": [[4.164, 0.0, 0.0], [0.0, 6.765, 0.0], [-2.082, 0.001, 21.696]], "atoms_ang": ["Cd 0.000 0.012 1.201", "S 0.000 4.227 1.155", "Cd 2.082 3.392 2.353", "S 2.082 0.842 2.407", "Cd 2.082 0.016 4.819", "S 2.082 4.231 4.754", "Cd 0.000 3.400 5.951", "S 0.000 0.846 6.030", "Cd 0.000 0.038 8.449", "S 0.000 4.225 8.350", "Cd 2.082 3.279 9.512", "S 2.082 0.773 9.784", "Cd 0.000 -0.103 12.135", "S 0.000 4.155 11.863", "Cd 2.082 3.422 13.198", "S 2.082 0.843 13.296", "Cd 2.082 0.020 15.695", "S 2.082 4.230 15.617", "Cd 0.000 3.400 16.828", "S 0.000 0.849 16.892", "Cd 0.000 0.011 19.293", "S 0.000 4.226 19.240", "Cd 2.082 3.396 20.445", "S 2.082 0.845 20.491"]}}, "perfect_crystal_r2SCAN": {"space_group": "P6_3mc (186)", "unstrained_cell_to_which_the_indices_refer": {"a_ang": 4.164, "b_ang": 4.164, "c_ang": 6.765, "alpha": 90.0, "beta": 90.0, "gamma": 120.0}, "bulk_modulus_at_fixed_shape_and_sites_GPa": 60, "unstrained_gap_eV": 1.64, "atoms": [{"element": "Cd", "neighbours_ang": "3 S at 2.544, 1 S at 2.550", "bader_charge_e": 0.95}, {"element": "S", "neighbours_ang": "3 Cd at 2.544, 1 Cd at 2.550", "bader_charge_e": -0.95}]}, "run_times": ["r²SCAN relaxation of the perfect crystal, in the DFT code (4 atoms): 13 s on 8 vCPUs (AMD EPYC).", "a search of paths of slip on the learned potential PET-MAD (16 atoms): 38 s on 16 vCPUs (AMD EPYC).", "r²SCAN single points of the perfect crystal, in the DFT code (24 atoms): 99 s on 8 vCPUs (AMD EPYC 9755).", "r²SCAN relaxations and single points along a slip, in the DFT code, 3 runs (24 atoms): 49 to 2,420 s each on 16 vCPUs (AMD EPYC, AMD EPYC 9755).", "HSE06 single points on r²SCAN's structures, in the DFT code (24 atoms): 206 s on 16 vCPUs (AMD EPYC).", "PBEsol search for the perfect crystal's volume, in the DFT code (4 atoms): 5 s on 8 vCPUs (AMD EPYC).", "PBEsol single points on r²SCAN's structures, in the DFT code (24 atoms): 62 s on 16 vCPUs (Intel Xeon 6975P-C).", "LDA search for the perfect crystal's volume, in the DFT code (4 atoms): 4 s on 8 vCPUs (AMD EPYC).", "LDA single points on r²SCAN's structures, in the DFT code (24 atoms): 62 s on 16 vCPUs (AMD EPYC 9755)."]}